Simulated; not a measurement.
{"property": "local vibrational modes of a defect", "host": "zinc-blende InP", "formula": "InP", "defect": "Be on a site of In paired with P on a site of In", "symbol": "Be_In–P_In", "charge": "+1", "space_group_of_the_host": "F-43m", "series": ["Local modes of Be on a site of In paired with another defect, in zinc-blende InP", "Local modes of Be_In–P_In in zinc-blende InP, by charge", "Local modes of Be_In–P_In(+1) across hosts"], "method": "Every value is calculated by DFT, and not measured, in the plane-wave PAW program VASP 6.6.1, and is in the meta-GGA r²SCAN unless it's under another method's name. The cell has 64 sites, on the lattice of r²SCAN in our DFT code, with a shifted 2×2×2 k-mesh, a cutoff of 500 eV and the PAW files Be, In_d and P_GW. Its charge has a uniform background, and its forces no correction for that. Each run began with a rough one in PBEsol, from neutral atoms, whose mismatch in charge can set off a BRMIX warning there. The form and spin that it starts from were the lowest at this charge in HSE06, in a search of many sites, shapes and spins in our DFT code, on an earlier build, in which this charge is stable for some Fermi levels. That leaves out states whose carrier spreads into the host's bands. Such a search misses a lower form in about 4% of cases. r²SCAN relaxed that start, and moved each light atom (Be#1 and P#2) by ±0.02 Å along three axes. The other force constants began as the perfect supercell's in r²SCAN, with guessed springs for new bonds. Those that a local mode needs were then calculated, by further moves along it, until at least 95% of it lay along calculated moves. That analysis is by our own code. To compare methods, r²SCAN, the screened hybrid HSE06 and the GGAs PBEsol and RPBE were each set to relax the defect in a cell of 64 sites with one k-point, and to move it there along the highest of those modes, up to three (only the highest of a degenerate set), allowing for a small change in their shape. All keep that one lattice. Each method's own would change its values. There is no dispersion term, spin–orbit coupling, temperature or zero-point expansion of the lattice.", "lab_check": "For modes of heavier atoms, r²SCAN passed a check against 45 measured lines in semiconductors, with none in an oxide. It found no mode for one. Its harmonic values of the rest were 2.0% off on average and 9% at worst, and its changes between defects in one host were 8% off, with the right sign in 269 of the 270 that were over 3%. HSE06 was about 2% off, and PBEsol and RPBE 3 to 4% too low. Over both H and heavier atoms, 45 isotope shifts were 4.6% off. Most of the measured lines were read in abstracts, reviews and tables, and no mode in a gap of the host's bands was among them.", "known_error": "No larger cell was tried in this host. In silicon, a cell of this size with this k-mesh mostly gave wavenumbers up to 3% lower than one of 216 sites, and another structure for H beside Pt or Ag. Harder PAW files at 950 eV changed 115 defects' modes by 0.5% on average and 7% at most. Moving every atom changed three defects' by at most 0.2%. A mode near a band's edge can count as local in one cell and not in another, and one can be missed if it's weakly localised, above all in a gap, or if it lies mostly on a displaced neighbour. Under 1,000 cm⁻¹ HSE06's values, which come from its forces, are now and then rough. ", "definitions": "A local mode here lies outside the perfect crystal's phonon bands (over 1% above their top, or in a gap and 2.5% clear of them), and has at least 30% of its kinetic energy on the light atoms and their neighbours. The defect's other atoms may have modes of their own, which are given apart, and only where they were calculated and lie over 2% above the bands. The point group is that of the atoms within about 3 Å of the defect, to 0.05 Å. Modes that it makes degenerate are given as one, at their mean, since the cell's shape and its k-points can split them, and can lower the point group too. Wavenumbers are harmonic unless they're called anharmonic, and are for each element's commonest isotope. Whether a mode shows in infrared absorption or Raman scattering isn't calculated. A light atom's force constants and own wavenumbers are with every other atom held, along its three principal axes, and aren't lines of a spectrum. Its quartiles are those of the wavenumbers among which its kinetic energy along that axis is shared once all atoms move. Inside the host's bands these are rough, since they rest mostly on the perfect crystal's force constants, and are no sharp lines. A small v is a vacancy.", "notes": ["It may have further local modes, whose calculation didn't settle.", "A light atom's bond is 1.2% off that of the search, whose cell had 216 sites, so this cell may be too small for it."], "structure_in_r²SCAN": {"shape": "One Be lies on a 4-fold site of In, with 4 P at 2.22 to 2.53 Å. One P lies on a 4-fold site of In, with 4 P at 2.27 to 2.29 Å. Those two atoms are 4.14 Å apart.", "point_group": "Cs", "atoms_Å": {"Be#1": "0.000 0.000 0.000", "P#2": "2.925 -0.129 -2.925", "P#3": "1.315 1.204 1.316", "P#4": "-1.317 1.203 -1.316", "P#5": "1.653 1.189 -4.260", "P#6": "4.259 1.189 -1.653", "P#7": "1.541 -1.290 -1.540", "P#8": "4.258 -1.424 -4.259", "P#9": "-1.269 -1.420 1.268", "In#10": "-2.868 -0.136 2.868", "In#11": "5.894 -0.178 -0.034"}, "largest_force_left_eV/Å": 0.008}, "electrons_in_r²SCAN": {"net_spin_μB": 0, "least_gap_within_one_spin_at_the_k_point_eV": 1.32, "energies_of_other_net_spins_above_it_unrelaxed_with_64_sites_and_one_k_point_eV": {"2 μB": 1.3}}, "top_of_the_host's_phonon_bands_in_r²SCAN": "341 cm⁻¹, from the force constants of a perfect cell of 216 sites. Those lack the long-range field of the longest longitudinal optical waves, which may lie higher, or in a gap. Without that field a gap among the optical bands can also close, and a mode in it then isn't listed.", "local_modes": [{"r²SCAN_wavenumber_cm⁻¹": 509, "degeneracy": 1, "lies": "49% above the host's phonon bands", "shares_of_its_kinetic_energy": {"Be#1": 0.83, "P#3": 0.08, "P#4": 0.08}, "moves_for_a_longest_of_1": {"Be#1": "-0.71 0.00 -0.71", "P#3": "0.11 0.07 0.11", "P#4": "0.11 -0.07 0.11"}, "changes_of_bonds_with_those_moves": {"Be#1–P#4": -1.01, "Be#1–P#3": 1.01}, "direction_of_Be#1's_move": "0° from a ⟨110⟩ direction", "by_method_with_64_sites_and_one_k_point_cm⁻¹": {"r²SCAN": 504, "HSE06": 515, "PBEsol": 500, "RPBE": 516}, "methods'_range_as_%_of_their_mean": 3.2}, {"r²SCAN_wavenumber_cm⁻¹": 461, "degeneracy": 1, "lies": "35% above the host's phonon bands", "shares_of_its_kinetic_energy": {"Be#1": 0.8, "P#3": 0.06, "P#4": 0.06, "P#9": 0.05}, "moves_for_a_longest_of_1": {"Be#1": "0.22 0.95 -0.22", "P#2": "0.00 0.06 0.00", "P#3": "-0.08 -0.11 -0.05", "P#4": "0.05 -0.11 0.08", "P#7": "-0.01 -0.07 0.01", "P#9": "-0.05 -0.11 0.05"}, "changes_of_bonds_with_those_moves": {"Be#1–P#4": -0.65, "Be#1–P#3": -0.65, "Be#1–P#9": 0.96, "Be#1–P#7": 0.23}, "direction_of_Be#1's_move": "18° from a ⟨100⟩ direction", "by_method_with_64_sites_and_one_k_point_cm⁻¹": {"r²SCAN": 471, "HSE06": 472, "PBEsol": 452, "RPBE": 474}, "methods'_range_as_%_of_their_mean": 4.7}, {"r²SCAN_wavenumber_cm⁻¹": 380, "degeneracy": 1, "lies": "11% above the host's phonon bands", "shares_of_its_kinetic_energy": {"P#2": 0.52, "P#6": 0.12, "Be#1": 0.1, "P#7": 0.08, "P#5": 0.05, "P#8": 0.04, "P#9": 0.03}, "moves_for_a_longest_of_1": {"Be#1": "-0.57 0.00 0.57", "P#2": "0.54 0.83 -0.16", "P#3": "0.05 -0.03 -0.09", "P#4": "0.11 -0.04 -0.07", "P#5": "-0.09 -0.28 0.12", "P#6": "-0.29 -0.37 -0.08", "P#7": "-0.24 -0.27 0.14", "P#8": "-0.16 -0.22 0.06", "P#9": "0.15 0.07 -0.14"}, "changes_of_bonds_with_those_moves": {"Be#1–P#9": -0.84, "Be#1–P#7": 0.6, "P#2–P#6": -1.14, "P#2–P#5": -0.45, "P#2–P#7": 1.21}, "direction_of_P#2's_move": "15° from a ⟨110⟩ direction", "by_method_with_64_sites_and_one_k_point_cm⁻¹": {"r²SCAN": 383, "HSE06": 397, "PBEsol": 375, "RPBE": 385}, "methods'_range_as_%_of_their_mean": 5.7}, {"r²SCAN_wavenumber_cm⁻¹": 380, "degeneracy": 1, "lies": "11% above the host's phonon bands", "shares_of_its_kinetic_energy": {"P#2": 0.6, "P#5": 0.16, "P#6": 0.09, "P#7": 0.04, "P#8": 0.03}, "moves_for_a_longest_of_1": {"Be#1": "0.14 0.00 -0.14", "P#2": "0.61 -0.21 0.77", "P#3": "-0.06 0.03 0.07", "P#5": "-0.31 0.22 -0.36", "P#6": "-0.26 -0.06 -0.30", "P#7": "-0.13 0.06 -0.22", "P#8": "-0.13 0.06 -0.19", "P#9": "-0.03 -0.02 0.04"}, "changes_of_bonds_with_those_moves": {"Be#1–P#9": 0.2, "Be#1–P#7": -0.15, "P#2–P#6": -1.02, "P#2–P#5": 1.42, "P#2–P#7": -0.28}, "direction_of_P#2's_move": "14° from a ⟨110⟩ direction"}, {"r²SCAN_wavenumber_cm⁻¹": 370, "degeneracy": 1, "lies": "8% above the host's phonon bands", "shares_of_its_kinetic_energy": {"P#2": 0.58, "P#8": 0.12, "P#6": 0.07, "P#5": 0.07, "P#7": 0.06}, "moves_for_a_longest_of_1": {"Be#1": "0.06 -0.09 -0.06", "P#2": "-0.59 0.54 0.60", "P#3": "0.01 0.07 0.07", "P#4": "-0.07 0.07 -0.01", "P#5": "0.24 -0.20 -0.12", "P#6": "0.12 -0.21 -0.25", "P#7": "0.22 -0.08 -0.22", "P#8": "0.27 -0.25 -0.27"}, "changes_of_bonds_with_those_moves": {"Be#1–P#4": 0.13, "Be#1–P#3": 0.13, "Be#1–P#7": 0.19, "P#2–P#6": -0.49, "P#2–P#5": -0.47, "P#2–P#7": -0.68, "P#2–P#8": 1.45}, "direction_of_P#2's_move": "3° from a ⟨111⟩ direction"}, {"r²SCAN_wavenumber_cm⁻¹": 273, "degeneracy": 1, "lies": "in the gap between the host's phonon bands, from 179 to 295 cm⁻¹", "motion": "It's mostly a motion of other atoms, with under a tenth of its kinetic energy on Be#1 and P#2.", "shares_of_its_kinetic_energy": {"P#8": 0.61, "P#7": 0.16, "P#9": 0.03}, "moves_for_a_longest_of_1": {"Be#1": "0.02 -0.12 -0.02", "P#2": "0.01 0.08 -0.03", "P#3": "-0.05 -0.03 -0.03", "P#4": "0.01 -0.06 0.06", "P#5": "-0.03 0.03 0.10", "P#6": "-0.11 0.02 0.04", "P#7": "-0.38 -0.02 0.33", "P#8": "0.65 0.47 -0.60", "P#9": "0.07 -0.18 -0.07"}, "changes_of_bonds_with_those_moves": {"Be#1–P#7": -0.5, "P#2–P#7": 0.51, "P#2–P#8": 0.48}}, {"r²SCAN_wavenumber_cm⁻¹": 264, "degeneracy": 1, "lies": "in the gap between the host's phonon bands, from 179 to 295 cm⁻¹", "motion": "It's mostly a motion of other atoms, with under a tenth of its kinetic energy on Be#1 and P#2.", "shares_of_its_kinetic_energy": {"P#6": 0.34, "P#5": 0.32, "P#7": 0.22}, "moves_for_a_longest_of_1": {"Be#1": "0.09 -0.02 0.06", "P#3": "0.06 0.05 0.11", "P#4": "0.10 -0.04 0.09", "P#5": "0.64 0.73 0.10", "P#6": "0.08 -0.76 0.65", "P#7": "-0.55 0.01 -0.59", "P#8": "-0.13 -0.02 -0.08", "P#9": "0.05 -0.04 0.02", "In#11": "-0.04 0.08 -0.05"}}, {"r²SCAN_wavenumber_cm⁻¹": 258, "degeneracy": 1, "lies": "in the gap between the host's phonon bands, from 179 to 295 cm⁻¹", "motion": "It's mostly a motion of other atoms, with under a tenth of its kinetic energy on Be#1 and P#2.", "shares_of_its_kinetic_energy": {"P#8": 0.39, "P#6": 0.21, "P#5": 0.2, "P#7": 0.08}, "moves_for_a_longest_of_1": {"Be#1": "-0.05 0.04 -0.02", "P#3": "-0.02 0.05 -0.02", "P#4": "-0.04 -0.01 -0.06", "P#5": "0.28 -0.27 -0.61", "P#6": "-0.63 0.29 0.27", "P#7": "-0.30 -0.02 -0.35", "P#8": "0.68 0.00 0.73"}}, {"r²SCAN_wavenumber_cm⁻¹": 252, "degeneracy": 1, "lies": "in the gap between the host's phonon bands, from 179 to 295 cm⁻¹", "motion": "It's mostly a motion of other atoms, with under a tenth of its kinetic energy on Be#1 and P#2.", "shares_of_its_kinetic_energy": {"P#7": 0.2, "P#9": 0.16, "P#5": 0.12, "P#8": 0.1, "P#6": 0.1, "P#3": 0.06, "P#4": 0.06, "Be#1": 0.05, "P#2": 0.02}, "moves_for_a_longest_of_1": {"Be#1": "-0.07 0.90 0.10", "P#2": "-0.22 -0.09 0.20", "P#3": "0.25 0.42 0.25", "P#4": "-0.22 0.41 -0.22", "P#5": "-0.51 -0.02 0.57", "P#6": "-0.50 -0.05 0.46", "P#7": "0.50 -0.70 -0.51", "P#8": "-0.04 0.72 -0.01", "P#9": "0.50 0.50 -0.51", "In#10": "-0.08 0.03 0.08"}, "changes_of_bonds_with_those_moves": {"Be#1–P#9": -0.41, "Be#1–P#7": 1.54, "P#2–P#7": -0.56, "P#2–P#8": -0.23}}, {"r²SCAN_wavenumber_cm⁻¹": 244, "degeneracy": 1, "lies": "in the gap between the host's phonon bands, from 179 to 295 cm⁻¹", "shares_of_its_kinetic_energy": {"P#4": 0.3, "P#3": 0.28, "Be#1": 0.12, "P#9": 0.02}, "moves_for_a_longest_of_1": {"Be#1": "-0.71 0.02 -0.70", "P#3": "-0.49 -0.33 -0.57", "P#4": "-0.57 0.34 -0.53", "P#5": "0.04 0.02 0.14", "P#6": "0.13 -0.02 0.05", "P#7": "-0.15 0.00 -0.14", "P#9": "-0.15 0.01 -0.15"}}, {"r²SCAN_wavenumber_cm⁻¹": 237, "degeneracy": 1, "lies": "in the gap between the host's phonon bands, from 179 to 295 cm⁻¹", "motion": "It's mostly a motion of other atoms, with under a tenth of its kinetic energy on Be#1 and P#2.", "shares_of_its_kinetic_energy": {"P#7": 0.32, "P#9": 0.13, "Be#1": 0.09, "P#3": 0.09, "P#4": 0.08, "P#8": 0.05}, "moves_for_a_longest_of_1": {"Be#1": "0.00 -0.99 -0.01", "P#2": "-0.11 0.04 0.09", "P#3": "-0.18 -0.41 -0.28", "P#4": "0.27 -0.39 0.18", "P#5": "-0.18 0.03 0.13", "P#6": "-0.15 0.03 0.16", "P#7": "0.31 -0.90 -0.32", "P#8": "-0.11 0.38 0.13", "P#9": "-0.35 -0.40 0.34", "In#10": "0.05 -0.03 -0.05"}, "changes_of_bonds_with_those_moves": {"Be#1–P#7": 0.33, "P#2–P#8": -0.21}}, {"r²SCAN_wavenumber_cm⁻¹": 219, "degeneracy": 1, "lies": "in the gap between the host's phonon bands, from 179 to 295 cm⁻¹", "shares_of_its_kinetic_energy": {"Be#1": 0.44, "P#9": 0.17, "In#10": 0.08, "P#7": 0.03, "P#8": 0.02, "P#3": 0.02, "P#4": 0.02}, "moves_for_a_longest_of_1": {"Be#1": "-0.67 0.32 0.67", "P#2": "-0.05 0.05 0.05", "P#3": "-0.04 0.06 0.10", "P#4": "-0.10 0.05 0.04", "P#5": "-0.05 0.08 0.01", "P#6": "0.00 0.08 0.06", "P#7": "0.06 0.10 -0.06", "P#8": "0.02 0.12 -0.02", "P#9": "-0.24 -0.06 0.23", "In#10": "0.08 -0.03 -0.08"}, "changes_of_bonds_with_those_moves": {"Be#1–P#4": -0.11, "Be#1–P#3": -0.1, "Be#1–P#9": -0.25, "Be#1–P#7": 1.0, "P#2–P#7": -0.16}, "direction_of_Be#1's_move": "17° from a ⟨111⟩ direction"}, {"r²SCAN_wavenumber_cm⁻¹": 190, "degeneracy": 1, "lies": "in the gap between the host's phonon bands, from 179 to 295 cm⁻¹", "shares_of_its_kinetic_energy": {"P#2": 0.22, "P#6": 0.21, "P#5": 0.14, "In#11": 0.06, "P#8": 0.04, "P#7": 0.04}, "moves_for_a_longest_of_1": {"Be#1": "-0.21 0.07 0.00", "P#2": "-0.72 -0.15 -0.68", "P#3": "-0.03 -0.03 -0.03", "P#4": "-0.07 0.07 -0.04", "P#5": "-0.55 0.24 -0.55", "P#6": "-0.63 -0.42 -0.62", "P#7": "-0.34 -0.04 -0.25", "P#8": "-0.29 -0.09 -0.34", "P#9": "-0.05 0.01 0.01", "In#10": "-0.05 -0.02 -0.07", "In#11": "0.19 -0.06 0.19"}, "changes_of_bonds_with_those_moves": {"Be#1–P#7": 0.14}, "direction_of_P#2's_move": "9° from a ⟨110⟩ direction"}, {"r²SCAN_wavenumber_cm⁻¹": 189, "degeneracy": 1, "lies": "in the gap between the host's phonon bands, from 179 to 295 cm⁻¹", "shares_of_its_kinetic_energy": {"P#2": 0.23, "P#5": 0.14, "P#8": 0.1, "P#6": 0.08, "P#7": 0.07, "Be#1": 0.04}, "moves_for_a_longest_of_1": {"Be#1": "-0.46 0.31 0.50", "P#2": "0.03 -0.99 0.15", "P#3": "0.01 0.09 0.07", "P#4": "-0.05 0.07 0.00", "P#5": "0.26 -0.67 0.31", "P#6": "-0.16 -0.57 -0.10", "P#7": "-0.14 -0.48 0.21", "P#8": "0.26 -0.57 -0.17", "P#9": "-0.07 0.04 0.07", "In#10": "0.08 -0.09 -0.05", "In#11": "-0.03 -0.04 -0.02"}, "changes_of_bonds_with_those_moves": {"Be#1–P#9": -0.28, "Be#1–P#7": 0.77, "P#2–P#7": -0.11}, "direction_of_P#2's_move": "9° from a ⟨100⟩ direction"}], "light_atoms_in_r²SCAN": [{"atom": "Be#1", "neighbours_Å": {"P#4": 2.216, "P#3": 2.216, "P#9": 2.288, "P#7": 2.531}, "principal_axes": [{"axis": "0.71 0.00 0.71", "force_constant_eV/Å²": 7.38, "own_wavenumber_cm⁻¹": 472, "quartiles_cm⁻¹": [510, 510, 510]}, {"axis": "-0.24 -0.94 0.25", "force_constant_eV/Å²": 6.05, "own_wavenumber_cm⁻¹": 427, "quartiles_cm⁻¹": [460, 460, 460]}, {"axis": "-0.66 0.35 0.66", "force_constant_eV/Å²": 2.27, "own_wavenumber_cm⁻¹": 261, "quartiles_cm⁻¹": [220, 220, 310]}]}, {"atom": "P#2", "neighbours_Å": {"P#6": 2.266, "P#5": 2.266, "P#7": 2.277, "P#8": 2.287}, "principal_axes": [{"axis": "-0.71 0.01 -0.70", "force_constant_eV/Å²": 11.6, "own_wavenumber_cm⁻¹": 320, "quartiles_cm⁻¹": [190, 380, 380]}, {"axis": "-0.09 -0.99 0.08", "force_constant_eV/Å²": 11.2, "own_wavenumber_cm⁻¹": 314, "quartiles_cm⁻¹": [190, 370, 380]}, {"axis": "-0.70 0.12 0.71", "force_constant_eV/Å²": 11.0, "own_wavenumber_cm⁻¹": 310, "quartiles_cm⁻¹": [170, 370, 370]}]}], "bonds_by_method_with_64_sites_and_one_k_point_Å": {"mean from Be#1 to P#4, P#3 and P#9": {"r²SCAN": 2.239, "HSE06": 2.241, "PBEsol": 2.241, "RPBE": 2.226}, "mean from P#2 to P#6, P#5, P#7 and P#8": {"r²SCAN": 2.273, "HSE06": 2.272, "PBEsol": 2.282, "RPBE": 2.277}}, "host_crystal": {"primitive_cell_Å": ["2.9534 -2.9534 0.0000", "-2.9534 0.0000 -2.9533", "2.9534 2.9534 0.0000"], "supercell_matrices": {"64 sites": [[-2, -4, -2], [-2, 0, 2], [-2, 0, -2]]}}, "run_times": ["r²SCAN relaxation, force constants and local modes, in VASP, in the small cell, on a 2×2×2 k-mesh (64 atoms): 11,326 s on 32 vCPUs (Intel Xeon).", "r²SCAN relaxation and displacements, in VASP, in the small cell (64 atoms): 901 s on 16 vCPUs (AMD EPYC).", "HSE06 relaxation and displacements, in VASP, in the small cell (64 atoms): 2,225 s on 32 vCPUs (AMD EPYC).", "PBEsol relaxation and displacements, in VASP, in the small cell (64 atoms): 449 s on 16 vCPUs (Intel Xeon).", "RPBE relaxation and displacements, in VASP, in the small cell (64 atoms): 565 s on 16 vCPUs (AMD EPYC).", "r²SCAN single point at another spin, in VASP, in the small cell (64 atoms): 292 s on 16 vCPUs (AMD EPYC)."]}